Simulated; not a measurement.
{"formula": "Fr2TlAlCl6", "space_group": "Fm-3m", "property": "Bader charges", "method": {"name": "r²SCAN+rVV10, with Bader's analysis of the density", "program": "our DFT code", "known_error": "In our tests on over 100 crystals, our DFT code's and VASP's mean charges of an element differed by 0.01 e in the median, and by about 0.3 e at most, in perchlorates, where our DFT code's match a calculation with all the electrons."}, "notes": ["A Bader charge is not an oxidation state: in a salt it's usually smaller, and in an alloy it also counts how the atoms share the space.", "Our own script averages the atoms' charges, and gives any maximum of the density on a bond between two like atoms of a non-metal or metalloid to those atoms.", "The values leave out spin–orbit coupling.", "The remaining notes are on the crystal's structure and ground state.", "Nearly all the compounds of Fr from which the hull is built are copies of like elements' compounds, so a missing competing phase is likelier than usual.", "Without spin–orbit coupling, the gap in r²SCAN+rVV10 of a halide of Tl or Pb is typically about 10% too narrow.", "With spin–orbit coupling a gap in r²SCAN+rVV10 is usually too narrow, so it needn't be nearer the real one than the gap without."], "values": {"mean_charges_e": {"Fr": 0.89, "Tl": 0.76, "Al": 2.47, "Cl": -0.84}, "mean_basin_volumes_Å3": {"Fr": 43.1, "Tl": 28.6, "Al": 4.2, "Cl": 31.4}}, "structure": {"cell": {"a": 10.713}, "sites": [["Fr", "8c", 0.25, 0.25, 0.25], ["Tl", "4a", 0, 0, 0], ["Al", "4b", 0.5, 0.5, 0.5], ["Cl", "24e", 0.2823, 0, 0]], "relaxed_in": "r²SCAN+rVV10", "starting_structure": "a guess, made by putting other elements into another crystal's structure, with its cell estimated from like compounds, by learned potentials and a fit to DFT's volumes"}, "ground_state": {"method": "r²SCAN+rVV10", "program": "our DFT code", "energy_above_hull_meV_per_atom": 9, "magnetic_order": "none"}, "run_times": {"this_property": ["Our DFT code, r²SCAN+rVV10 single point with Bader charges (10 atoms, 5×5×5 k-mesh): 35 s on 4 vCPUs (Intel Xeon)."]}}